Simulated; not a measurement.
{"formula": "K2TaCl6", "space_group": "I4/mmm", "property": "effective masses", "method": {"name": "r²SCAN+rVV10 without spin–orbit coupling or phonons, as the bare bands' conductivity masses, averaged over each edge's carriers at 300 K", "program": "The DFT code and BoltzTraP2 26.3.1", "known_error": "We have no test on magnets or on bands as narrow as its holes', whose masses depend strongly on the functional, and whose real carriers often hop as small polarons."}, "notes": ["A carrier's mass is the harmonic mean over directions.", "The distance to the next band is the least at one k-point, among the states within 0.1 eV of the edge.", "The masses are averaged over magnetic domains.", "Spin–orbit coupling on its heavy atoms can change the masses markedly.", "The moments are held in their order, which a real crystal may have lost at 300 K. Another order, even of nearly the same energy, can halve or double a heavy mass.", "Values are capped at 50 mₑ. A heavier mass is only rough, and the interpolation's noise can make it far too light.", "The remaining notes are on the crystal's structure and ground state.", "Without a U, the gap in r²SCAN+rVV10 of a compound with moments on an open d shell can be several times too narrow.", "The magnetic orders were compared without spin–orbit coupling, which is strong on Ta, and can change which is lowest.", "r²SCAN+rVV10 can choose the wrong magnetic order, or give one to a crystal that really has none."], "caution": "Some of these results are doubtful; see the notes after them.", "structure": {"cell": {"a": 7.154, "c": 9.231}, "sites": [["K", "4d", 0, 0.5, 0.25], ["Ta", "2a", 0, 0, 0], ["Cl", "4e", 0, 0, 0.2558], ["Cl", "8h", 0.2402, 0.2402, 0]], "relaxed_in": "r²SCAN+rVV10", "starting_structure": "a guess, made by putting other elements into a known structure and scaling its cell"}, "values": {"electron_mass_mₑ": 1.6, "electron_masses_by_direction_mₑ": {"in the ab plane": 2.0, "along c": 1.2}, "electron_density_of_states_mass_mₑ": 2.7, "effective_density_of_conduction_states_at_300_K_per_cm3": 1.1e+20, "distance_to_the_next_conduction_band_of_its_spin_eV": 0.04, "hole_mass_mₑ": 36, "hole_masses_by_direction_mₑ": {"in the ab plane": 25, "along c": "over 50"}, "hole_density_of_states_mass_mₑ": 16, "effective_density_of_valence_states_at_300_K_per_cm3": 1.7e+21, "distance_to_the_next_valence_band_of_its_spin_eV": 2.91}, "ground_state": {"method": "r²SCAN+rVV10", "program": "dft", "energy_above_hull_meV_per_atom": 7, "magnetic_order": "antiferromagnetic"}, "notes_on_the_results": {"notes": ["Holes: 24.7 mₑ in the ab plane and 770 along c, with a harmonic mean of 36.5. Their density-of-states mass, with all bands and valleys, is 16.5 mₑ. At the edge's own wavevector, the next band of its spin lies 2.96 eV lower. Among the states within 0.1 eV of the edge, that vertical distance falls to about 2.91 eV.", "The gap of these bands, 0.40 eV, is well under HSE06's, 1.37, so their edges may be other states than the real ones, or have other shapes.", "The magnetic cell is twice as large as the crystal's primitive cell. That folds the bands, so the next band can be the same one, brought from another wavevector.", "The remaining notes are on the crystal's structure and ground state.", "Another structure of this formula, one built by analogy with a form of K₂NbCl₆, in space group P4/mnc, lies 5 meV per atom below the crystal."]}, "run_times": {"this_property": ["r²SCAN+rVV10 single point with band energies, 5 runs (18 atoms, 96 k-points, spin-polarised): from 31 s (bands at 26 k-points) to 54 s (bands at 179 k-points) on 16 vCPUs, summing to 3.2 min.", "BoltzTraP2, band interpolation and Boltzmann transport (18 atoms, 8 bands, 325 irreducible k-points): 5 s on 4 vCPUs (Intel Xeon).", "Together these used 51 vCPU-minutes."]}}